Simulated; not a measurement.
{"formula": "GdYO3", "space_group": "Pnma", "property": "altermagnetism and spin splitting", "method": {"name": "r²SCAN", "program": "dft", "known_error": "Its classing of a given order agreed with a second analysis for all 137 antiferromagnets in our tests, so it is as sure as the calculated order and structure."}, "notes": ["The remaining notes are on the crystal's structure and ground state.", "The gap in r²SCAN is typically 20 to 30% too narrow, by our tests.", "r²SCAN can choose the wrong magnetic order, or give one to a crystal that really has none."], "caution": "Some of these results are doubtful; see the notes after them.", "values": {"is_altermagnet": false, "largest_spin_moment_within_a_sphere_μB": 6.85, "best_other_order_less_best_altermagnet_meV_per_magnetic_atom": -0.4}, "structure": {"cell": {"a": 5.955, "b": 8.471, "c": 5.694}, "sites": [["Gd", "4c", 0.0531, 0.25, 0.4785], ["Y", "4a", 0, 0, 0], ["O", "4c", 0.4221, 0.25, 0.6492], ["O", "8d", 0.1911, 0.5802, 0.688]], "relaxed_in": "r²SCAN", "starting_structure": "a guess, made by putting other elements into another crystal's structure, and relaxing or resizing it with learned potentials"}, "ground_state": {"method": "r²SCAN", "program": "dft", "energy_above_hull_meV_per_atom": 76, "magnetic_order": "antiferromagnetic"}, "notes_on_the_results": {"notes": ["In the calculated order, spins are opposed in all of the Gd–Gd pairs at 3.95 Å and in all at 4.29 Å. The real crystal's pattern can be another.", "It isn't an altermagnet, since an inversion takes one spin's atoms to the other's, which makes the two spins' bands the same at every k-point. Of the orders that were searched, the best altermagnet lies within 0.5 meV per Gd of it, which is too close to rank. That compares the best order of each sort on the structure and k-points of the search's rougher runs, and so leaves out what each gains by relaxing.", "The remaining notes are on the crystal's structure and ground state.", "Another structure of this formula, one built by analogy with a form of GdErO₃, in space group C2, lies 73 meV per atom below the crystal."]}}